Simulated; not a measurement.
{"series": "Ordered monolayers: R = octyl; diamond(111), with one H on each top C atom; 5.21 molecules per nm²", "what_changes": "the head", "about": "These values are gathered from the members' own records, and the series may have further members that aren't given here. A pair of members is compared in the methods that have both. The methods disagree on it if two put it in opposite orders, each by more than any stated margin, and it's otherwise too close to tell if one is within that margin. Signs are counted likewise. A percentage is null where the mean size is within the margin. Agreement between methods doesn't show that they're right.", "quantities": [{"quantity": "the energy of the equation, per molecule, in eV", "methods_and_checks": ["Plane-wave PAW DFT in VASP 6.6.1, at 0 K with no vibrations. rev-vdW-DF2 relaxed the structures, and r²SCAN+rVV10, optB88-vdW and BEEF-vdW are single points on those. These calculations missed our marks against measured monolayers, as their changes of work function are off by 69 to 87%, mostly too negative, and their energies are unchecked. A second, harder search of 55 random layers found a packing over 0.1 eV lower for 3 of them, by up to 0.3 eV (16%). It moved their changes of work function, which depend strongly on the packing, by about 0.14 eV (12%) on average, and by up to 1.6 eV."], "members": [{"member": "C–H* + R–CH=CH₂ → C–CH₂CH₂R*", "rev-vdW-DF2": -0.95, "r²SCAN+rVV10": -1.03, "optB88-vdW": -1.22, "BEEF-vdW": -0.43}, {"member": "C–H* + R–C≡CH → C–CH=CHR*", "rev-vdW-DF2": -1.84, "r²SCAN+rVV10": -1.91, "optB88-vdW": -2.09, "BEEF-vdW": -1.35}], "agreement": {"margin": 0.1, "all methods": {"on_each_member's_sign": {"agree": 2, "disagree": 0}, "on_each_pair's_order": {"agree": 1, "disagree": 0}}, "r²SCAN+rVV10 against rev-vdW-DF2": {"on_each_member's_sign": {"agree": 2, "disagree": 0}, "on_each_pair's_order": {"agree": 1, "disagree": 0}, "mean_difference": -0.075, "mean_absolute_difference_as_percent_of_the_mean_size": 5.4, "mean_absolute_difference_in_changes_between_members_as_percent_of_their_mean_size": 1.1}, "optB88-vdW against rev-vdW-DF2": {"on_each_member's_sign": {"agree": 2, "disagree": 0}, "on_each_pair's_order": {"agree": 1, "disagree": 0}, "mean_difference": -0.26, "mean_absolute_difference_as_percent_of_the_mean_size": 18.6, "mean_absolute_difference_in_changes_between_members_as_percent_of_their_mean_size": 2.2}, "BEEF-vdW against rev-vdW-DF2": {"on_each_member's_sign": {"agree": 2, "disagree": 0}, "on_each_pair's_order": {"agree": 1, "disagree": 0}, "mean_difference": 0.505, "mean_absolute_difference_as_percent_of_the_mean_size": 36.2, "mean_absolute_difference_in_changes_between_members_as_percent_of_their_mean_size": 3.4}}}, {"quantity": "the change of work function, in eV", "methods_and_checks": ["Plane-wave PAW DFT in VASP 6.6.1, at 0 K with no vibrations. rev-vdW-DF2 relaxed the structures, and r²SCAN+rVV10, optB88-vdW and BEEF-vdW are single points on those. These calculations missed our marks against measured monolayers, as their changes of work function are off by 69 to 87%, mostly too negative, and their energies are unchecked. A second, harder search of 55 random layers found a packing over 0.1 eV lower for 3 of them, by up to 0.3 eV (16%). It moved their changes of work function, which depend strongly on the packing, by about 0.14 eV (12%) on average, and by up to 1.6 eV."], "members": [{"member": "C–H* + R–CH=CH₂ → C–CH₂CH₂R*", "rev-vdW-DF2": -0.43, "r²SCAN+rVV10": -0.38, "optB88-vdW": -0.4, "BEEF-vdW": -0.4}, {"member": "C–H* + R–C≡CH → C–CH=CHR*", "rev-vdW-DF2": -0.41, "r²SCAN+rVV10": -0.36, "optB88-vdW": -0.38, "BEEF-vdW": -0.38}], "agreement": {"margin": 0.3, "all methods": {"on_each_member's_sign": {"agree": 2, "disagree": 0}, "on_each_pair's_order": {"agree": 0, "disagree": 0, "too_close_to_tell": 1}}, "r²SCAN+rVV10 against rev-vdW-DF2": {"on_each_member's_sign": {"agree": 2, "disagree": 0}, "on_each_pair's_order": {"agree": 0, "disagree": 0, "too_close_to_tell": 1}, "mean_difference": 0.05, "mean_absolute_difference_as_percent_of_the_mean_size": 11.9, "mean_absolute_difference_in_changes_between_members_as_percent_of_their_mean_size": null}, "optB88-vdW against rev-vdW-DF2": {"on_each_member's_sign": {"agree": 2, "disagree": 0}, "on_each_pair's_order": {"agree": 0, "disagree": 0, "too_close_to_tell": 1}, "mean_difference": 0.03, "mean_absolute_difference_as_percent_of_the_mean_size": 7.1, "mean_absolute_difference_in_changes_between_members_as_percent_of_their_mean_size": null}, "BEEF-vdW against rev-vdW-DF2": {"on_each_member's_sign": {"agree": 2, "disagree": 0}, "on_each_pair's_order": {"agree": 0, "disagree": 0, "too_close_to_tell": 1}, "mean_difference": 0.03, "mean_absolute_difference_as_percent_of_the_mean_size": 7.1, "mean_absolute_difference_in_changes_between_members_as_percent_of_their_mean_size": null}}}]}